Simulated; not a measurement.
{"material": "I4/mcm Ta₂Si(112) on R-3c Ga₂O₃(0001)", "family": "metals on semiconductors and insulators", "design": {"substrate": "Ga2O3 R-3c", "film": "Ta2Si", "fit": 1}, "method": "One abrupt interface between two stoichiometric slabs in vacuum, at 0 K, with the film strained to the substrate. Indices are on the axes of each space group's standard setting. Each crystal was relaxed beforehand in r²SCAN+rVV10 in VASP. The learned potential PET-MAD ranked its faces and endings, and with D3 chose the arrangement, and but for magnetic metals and some other magnets set the film's thinning and inner displacements and each slab's far face, which DFT holds as they are. r²SCAN+rVV10 in our DFT code (PAW, 480 eV, dipole correction) relaxed up to 6 Å on each side of the interface, and the same atoms of each slab alone, for up to three pairs of endings. The values are those of the pair with the highest work of separation less the cost of its two cuts, which is the potential's less what the bare slabs gain in DFT. Band edges are those of the unstrained bulk crystals in HSE06, plus any spin–orbit shift from r²SCAN in VASP, lined up by the atoms' potentials in each slab's middle, and followed to the interface along any field there.", "check_against_measurements": {"summary": "The barriers were compared with published measurements on 249 pairs, whatever face was measured and with a pair's two barriers related by its measured gap, and were 0.45 eV off for electrons and 0.53 for holes (root mean square), with the largest misses on wide gaps. Their differences between two substrates under one metal beat predicting none, though for electrons only narrowly without the gaps of over 5 eV, but those between two metals on one substrate didn't: they were 0.44 eV off against 0.38, though 70% of those measured at 0.2 eV or more had the right sign. The works were compared with those of 62 pairs, mostly from liquid drops on ceramics or glass and then raised by 28% (the median by which the solid metals' calculated surface energies exceed their liquids' measured surface tensions), and were 0.76 J/m² too high on average, most of all on nitrides, SiC and diamond, and their differences were worse than predicting none (1.04 against 0.54 J/m²). The dipole is unchecked. Where two metals' barriers were calculated to differ by 0.65 eV or more, the measured difference was typically a third of that, so a ranking of metals is the calculation's, and may not hold in real contacts. The 25 electron barriers that were calculated at 0.6 eV or less, with 1.5 eV or more for holes, were 0.5 eV too low on average. About a fifth of the library was added after this comparison: most of its magnets, ordered alloys and semimetals, every crystal of over 24 atoms, and those with Pr, Nd or a noble gas. Eleven electron barriers with those metals, seven of them Cr's, were then 0.77 eV off, or 0.43 without Cr on BN, which was 2.2 eV too low. Three more were stopped unfinished.", "properties": {"electron barrier": {"bar": "missed, with an error in a change of substrate of 0.63 eV, against a bar of 0.40 and 1.31 for predicting no change", "least_change_taken_as_resolved": "0.65 eV"}, "hole barrier": {"bar": "missed, with an error in a change of substrate of 0.80 eV, against a bar of 0.40 and 1.71 for predicting no change", "least_change_taken_as_resolved": "0.8 eV"}}, "failed": {"a barrier's change between two metals on one substrate": "an error of 0.44 eV, against a bar of 0.40 and 0.38 for predicting no change", "work of separation": "an error in a change of 1.04 J/m², against a bar of 0.45 and 0.54 for predicting no change"}}, "known_limit": "Against measurements of liquid metals on crystals with a gap, this method's works of separation did worse than predicting no change. They are those of ideal, clean faces, and can be many times the measured ones, above all on diamond, SiC and nitrides. Our DFT code often warns that a k-mesh, which is shifted off Γ, lacks the crystal's symmetry. For 107 bulk crystals with that warning, the HSE06 gaps were within 0.1 eV of VASP's. Its effect on the slabs is untested.", "warnings": ["Nothing tests how far the two crystals would react in time, or whether this interface could be grown. Other faces, endings or oxygen contents can give very different values."], "substrate": {"formula": "Ga2O3", "space_group": "R-3c", "lattice_lengths_A": [4.985, 4.985, 13.421], "face": "(0001)", "cells_in_the_ending": 1, "outer_planes_before_relaxing": "Ga, O₃ at 0.8 Å, Ga at 1.6 Å, Ga at 2.2 Å", "on_the_relaxed_bare_face": "each element's outermost atom lies at a depth of 0.0 Å for Ga and 0.1 Å for O", "hse06_gap_eV": 4.63, "r2scan_rvv10_gap_without_spin_orbit_coupling_eV": 3.53, "spin_orbit_coupling_included": true, "bare_ionisation_energy_eV": 7.95, "bare_electron_affinity_eV": 3.31}, "film": {"formula": "Ta2Si", "space_group": "I4/mcm", "lattice_lengths_A": [6.152, 6.152, 5.042], "face": "(112)", "cells_in_the_ending": 1, "outer_planes_before_relaxing": "Ta, Ta at 0.8 Å, Ta₂Si₂ at 1.5 Å, Ta at 2.2 Å", "on_the_relaxed_bare_face": "each element's outermost atom lies at a depth of 0.0 Å for Ta and 1.0 Å for Si", "note": "The lattice lengths are the unstrained crystal's, and the bare levels the strained film's.", "bare_work_function_eV": 3.78}, "fit": "1 cell of Ta₂Si(112) on 2 of Ga₂O₃(0001), with [11-1] along [1-210], in 43.1 Å² and 116 atoms; the film is strained by −0.8% and −0.9% in the plane and +0.4% along its normal", "values": {"electron_barrier_eV": 0.4, "hole_barrier_eV": 4.23, "work_of_separation_J_per_m2": 3.07, "shortest_distance_across_A": 2.15, "interface_dipole_eV": 0.07}, "standard_errors": {}, "definitions": {"electron_barrier_eV": "The substrate's conduction edge less the Fermi level.", "hole_barrier_eV": "The Fermi level less the substrate's valence edge.", "work_of_separation_J_per_m2": "The energy to part the interface into two relaxed slabs, with the film still strained.", "shortest_distance_across_A": "The shortest distance between an atom of the substrate and one of the film.", "interface_dipole_eV": "How far joining raises the film's levels against the substrate's, from where a common vacuum level puts them."}, "search": ["the learned potential PET-MAD, with D3's dispersion, relaxed 48 placings of 3 pairs of endings, and has a work of separation of 3.21 J/m² for this one", "Ga₂O₃ ends, before relaxing and in one cell of its face, in Ga, O₃ at 0.8 Å, Ga at 1.6 Å, Ga at 2.2 Å", "Ta₂Si ends, before relaxing and in one cell of its face, in Ta, Ta at 0.8 Å, Ta₂Si₂ at 1.5 Å, Ta at 2.2 Å"], "other_endings": ["in the same DFT with Ta₂Si ending in Ta, Ta₂Si₂ at 0.7 Å, Ta at 1.4 Å, Ta at 2.2 Å, which ranks 0.42 J/m² behind: electron barrier 0.77 eV, hole barrier 3.86 eV, dipole +0.02 eV and work of separation 2.50 J/m², with a bare work function of 4.11 eV for Ta₂Si and Ta–O nearest across (its joined cell's furthest atom, of O, moved 0.54 Å)", "in the same DFT with Ta₂Si ending in Ta₂Si₂, Ta at 0.7 Å, Ta at 1.5 Å, Ta₂Si₂ at 2.2 Å, which ranks 0.94 J/m² behind: electron barrier 0.43 eV, hole barrier 4.20 eV, dipole +0.43 eV and work of separation 2.13 J/m², with a bare work function of 4.17 eV for Ta₂Si and Si–O nearest across (its joined cell's furthest atom, of O, moved 0.74 Å)"], "bonding": "shortest distance across 2.15 Å (Ta–O, the film's atom first); contacts within 1.17 times their covalent radii and 0.7 Å of both atoms' shortest: Ta–O 16.3 per nm² at 2.15–2.75 Å, Si–Ga 2.3 per nm² at 2.54 Å, Ta–Ga 11.6 per nm² at 2.56–2.99 Å", "structure": {"cell_A": [[4.985, 0.0, 0.0], [0.0, 8.635, 0.0], [0.0, 0.0, 43.2]], "symbols": "Ga O O O Ga Ga O O O Ga Ga O O O Ga Ga O O O Ga Ga O O O Ga Ga O O O Ga Ga O O O Ga Ga O O O Ga Ga O O O Ga Ga O O O Ga Ga O O O Ga Ga O O O Ga Ga O O O Ga Ga O O O Ga Ga O O O Ga Ga O O O Ga Ta Ta Si Si Ta Ta Ta Ta Si Si Ta Ta Ta Ta Si Si Ta Ta Ta Ta Si Si Ta Ta Ta Ta Si Si Ta Ta Ta Ta Si Si Ta Ta", "substrate_atoms": 80, "positions_from_the_learned_potential_A": [[4.99, 2.88, 6.74], [1.77, 2.94, 6.87], [4.05, 4.38, 6.87], [4.15, 1.32, 6.88], [2.49, 1.44, 7.76], [2.49, 4.32, 8.12], [3.26, 2.78, 9.11], [0.95, 1.43, 9.11], [3.27, 0.11, 9.11], [4.98, 2.88, 9.97], [2.49, 1.44, 10.53], [4.23, 1.57, 11.36], [1.51, 2.88, 11.36], [4.23, 4.19, 11.36], [2.49, 4.32, 12.19], [4.99, 2.88, 12.78], [0.76, 1.31, 13.6], [0.98, 4.32, 13.6], [3.25, 3.01, 13.6], [2.49, 1.44, 14.42], [2.49, 4.32, 15.01], [1.74, 0.13, 15.84], [4.01, 1.44, 15.84], [1.74, 2.75, 15.84], [4.99, 2.88, 16.66], [2.49, 1.44, 17.25], [0.76, 4.19, 18.13], [3.47, 2.87, 18.13], [0.77, 1.58, 18.12], [2.5, 4.3, 18.92], [0.03, 2.87, 19.51], [1.76, 3.01, 20.45], [4.06, 4.28, 20.4], [4.25, 1.32, 20.34], [2.54, 1.4, 21.22], [2.54, 4.24, 21.81], [3.38, 2.73, 22.72], [1.1, 1.32, 22.54], [3.36, 0.16, 22.61], [0.26, 2.62, 23.53], [2.49, 7.2, 6.74], [4.26, 7.26, 6.87], [1.55, 0.06, 6.87], [1.66, 5.63, 6.88], [4.98, 5.76, 7.76], [4.98, 0.0, 8.12], [0.77, 7.09, 9.11], [3.44, 5.75, 9.11], [0.78, 4.42, 9.11], [2.49, 7.2, 9.97], [4.99, 5.76, 10.53], [1.74, 5.89, 11.36], [4.01, 7.2, 11.36], [1.74, 8.51, 11.36], [4.99, 8.64, 12.19], [2.49, 7.2, 12.78], [3.25, 5.63, 13.6], [3.47, 8.64, 13.6], [0.76, 7.33, 13.6], [4.99, 5.76, 14.42], [4.99, 8.64, 15.01], [4.23, 4.45, 15.84], [1.51, 5.76, 15.84], [4.23, 7.07, 15.84], [2.49, 7.2, 16.66], [4.99, 5.76, 17.25], [3.24, 8.51, 18.08], [0.97, 7.19, 18.1], [3.26, 5.87, 18.13], [4.97, 0.01, 18.86], [2.47, 7.19, 19.46], [4.2, 7.37, 20.27], [1.54, 8.62, 20.33], [1.74, 5.59, 20.36], [4.96, 5.82, 20.98], [0.03, 0.01, 21.67], [0.69, 6.98, 22.43], [3.49, 5.76, 22.45], [1.05, 4.35, 23.12], [2.42, 7.24, 23.23], [2.79, 2.98, 36.19], [2.79, 0.31, 36.19], [0.29, 3.85, 36.46], [0.29, 8.06, 36.46], [3.99, 5.96, 35.56], [0.42, 1.64, 35.02], [1.68, 7.37, 34.22], [1.68, 4.55, 34.21], [4.18, 8.15, 34.18], [4.18, 3.77, 34.18], [2.82, 1.64, 33.46], [4.23, 5.96, 32.75], [0.44, 3.02, 32.03], [0.44, 0.26, 32.03], [2.93, 3.81, 32.03], [2.93, 8.11, 32.03], [1.67, 5.96, 31.33], [2.97, 1.64, 30.57], [4.19, 7.31, 29.86], [4.19, 4.6, 29.86], [1.7, 8.12, 29.86], [1.69, 3.8, 29.86], [0.39, 1.65, 29.16], [1.76, 5.96, 28.39], [2.96, 3.02, 27.69], [2.97, 0.27, 27.7], [0.47, 3.8, 27.67], [0.46, 8.15, 27.71], [4.16, 5.98, 27.0], [0.58, 1.65, 26.13], [1.81, 7.3, 25.73], [1.7, 4.47, 25.47], [4.31, 8.13, 25.43], [4.13, 3.79, 25.53], [2.94, 1.51, 24.51], [4.76, 5.92, 24.15]], "relaxed_positions_A": [[4.99, 2.88, 6.74], [1.77, 2.94, 6.87], [4.05, 4.38, 6.87], [4.15, 1.32, 6.88], [2.49, 1.44, 7.76], [2.49, 4.32, 8.12], [3.26, 2.78, 9.11], [0.95, 1.43, 9.11], [3.27, 0.11, 9.11], [4.98, 2.88, 9.97], [2.49, 1.44, 10.53], [4.23, 1.57, 11.36], [1.51, 2.88, 11.36], [4.23, 4.19, 11.36], [2.49, 4.32, 12.19], [4.99, 2.88, 12.78], [0.76, 1.31, 13.6], [0.98, 4.32, 13.6], [3.25, 3.01, 13.6], [2.49, 1.44, 14.42], [2.49, 4.32, 15.01], [1.74, 0.13, 15.84], [4.01, 1.44, 15.84], [1.74, 2.75, 15.84], [4.99, 2.88, 16.66], [2.49, 1.44, 17.25], [0.76, 4.18, 18.08], [3.47, 2.88, 18.08], [0.76, 1.58, 18.08], [2.5, 4.3, 18.92], [0.03, 2.87, 19.5], [1.77, 3.01, 20.38], [4.06, 4.28, 20.34], [4.24, 1.31, 20.29], [2.54, 1.41, 21.22], [2.52, 4.23, 21.8], [3.35, 2.71, 22.65], [1.07, 1.35, 22.49], [3.34, 0.16, 22.55], [0.27, 2.65, 23.53], [2.49, 7.2, 6.74], [4.26, 7.26, 6.87], [1.55, 0.06, 6.87], [1.66, 5.63, 6.88], [4.98, 5.76, 7.76], [4.98, 0.0, 8.12], [0.77, 7.09, 9.11], [3.44, 5.75, 9.11], [0.78, 4.42, 9.11], [2.49, 7.2, 9.97], [4.99, 5.76, 10.53], [1.74, 5.89, 11.36], [4.01, 7.2, 11.36], [1.74, 8.51, 11.36], [4.99, 8.64, 12.19], [2.49, 7.2, 12.78], [3.25, 5.63, 13.6], [3.47, 8.64, 13.6], [0.76, 7.33, 13.6], [4.99, 5.76, 14.42], [4.99, 8.64, 15.01], [4.23, 4.45, 15.84], [1.51, 5.76, 15.84], [4.23, 7.07, 15.84], [2.49, 7.2, 16.66], [4.99, 5.76, 17.25], [3.25, 8.51, 18.04], [0.98, 7.2, 18.06], [3.25, 5.87, 18.08], [4.97, 0.01, 18.86], [2.46, 7.19, 19.46], [4.2, 7.35, 20.23], [1.53, 8.63, 20.28], [1.73, 5.6, 20.31], [4.95, 5.82, 21.0], [0.03, 0.02, 21.66], [0.69, 7.0, 22.4], [3.5, 5.73, 22.4], [1.01, 4.38, 23.04], [2.42, 7.23, 23.21], [2.81, 3.0, 36.22], [2.8, 0.33, 36.22], [0.31, 3.87, 36.49], [0.31, 8.08, 36.49], [4.01, 5.98, 35.59], [0.44, 1.66, 35.05], [1.7, 7.39, 34.25], [1.7, 4.57, 34.24], [4.2, 8.17, 34.21], [4.2, 3.79, 34.21], [2.84, 1.66, 33.49], [4.25, 5.98, 32.78], [0.46, 3.04, 32.06], [0.46, 0.28, 32.06], [2.95, 3.83, 32.06], [2.95, 8.13, 32.06], [1.69, 5.98, 31.36], [2.99, 1.66, 30.6], [4.21, 7.33, 29.89], [4.21, 4.62, 29.89], [1.71, 8.14, 29.89], [1.71, 3.82, 29.89], [0.42, 1.67, 29.13], [1.71, 5.98, 28.42], [2.95, 3.06, 27.7], [2.95, 0.26, 27.69], [0.46, 3.82, 27.65], [0.43, 8.16, 27.69], [4.14, 5.98, 26.97], [0.57, 1.67, 26.12], [1.79, 7.34, 25.7], [1.67, 4.48, 25.44], [4.28, 8.15, 25.43], [4.09, 3.78, 25.49], [2.94, 1.54, 24.49], [4.71, 5.93, 24.16]], "largest_force_eV_per_A": 0.034}, "run_times": ["structure search with the learned potential PET-MAD and D3 (116 atoms): 318 s on 16 vCPUs (AMD EPYC).", "r²SCAN+rVV10 potentials and edges of a bulk crystal in our DFT code (10 atoms): 5 s on 16 vCPUs (AMD EPYC).", "HSE06 band edges of a bulk crystal in our DFT code (10 atoms): 7 s on 16 vCPUs (AMD EPYC).", "r²SCAN+rVV10 relaxation of a slab in our DFT code, 7 runs (36 to 116 atoms): 38 to 737 s each on 16 vCPUs (AMD EPYC, Intel Xeon).", "r²SCAN+rVV10 single point of a slab in our DFT code, 7 runs (36 to 116 atoms): 54 to 371 s each on 16 vCPUs (Intel Xeon)."]}